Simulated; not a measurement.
{"formula": "BaSc2Ge3O10", "space_group": "P2_1/m", "property": "band gap", "method": {"name": "HSE06, without phonons or spin–orbit coupling, but for the values that name the coupling", "program": "dft", "known_error": "In our tests on crystals other than halides to which it gave 4 to 6 eV, HSE06 missed 14 measured band gaps by 0.4 eV on average, nearly always too narrow, and 28 edges of absorption by as much, either way."}, "notes": ["Coordinates of k are in the reciprocal axes of the conventional cell."], "structure": {"cell": {"a": 5.455, "b": 12.153, "c": 6.725, "beta": 107.66}, "sites": [["Ba", "2e", 0.2216, 0.25, 0.4681], ["Sc", "4f", 0.1408, 0.6043, 0.169], ["Ge", "2e", 0.4353, 0.25, 0.0204], ["Ge", "4f", 0.3028, 0.5434, 0.7011], ["O", "2e", 0.1229, 0.25, 0.8504], ["O", "2e", 0.7026, 0.25, 0.9314], ["O", "4f", 0.1122, 0.5344, 0.8704], ["O", "4f", 0.122, 0.606, 0.4709], ["O", "4f", 0.4394, 0.1378, 0.1873], ["O", "4f", 0.4707, 0.0767, 0.695]], "relaxed_in": "r²SCAN", "starting_structure": "a guess, made by putting other elements into another crystal's structure, and relaxing or resizing it with learned potentials"}, "values": {"band_gap_eV": 5.67, "gap_type": "indirect, but nearly direct", "valence_top_at": "zone-boundary point k = (0, 0, 0.5)", "conduction_bottom_at": "Γ", "least_direct_gap_eV": 5.69, "least_direct_gap_at": "Γ", "band_gap_with_spin_orbit_eV": 5.67}, "ground_state": {"method": "r²SCAN", "program": "dft", "energy_above_hull_meV_per_atom": 0, "band_gap_eV": 4.55, "magnetic_order": "none"}, "notes_on_the_results": {"notes": ["Spin–orbit coupling doesn't change the gap in r²SCAN on this structure, and so is taken not to change HSE06's."]}, "run_times": {"this_property": ["HSE06 single point with band energies (32 atoms, 12 k-points, bands at 6 k-points): 30 s on 16 vCPUs (AMD EPYC).", "r²SCAN+SOC single point with band energies (32 atoms, 24 k-points, with a search for the band edges over many further k-points): 30 s on 16 vCPUs (AMD EPYC).", "Together these used 16 vCPU-minutes.", "Of these, the runs added for a study of the band edges with spin–orbit coupling (methods run: r²SCAN+SOC) used 8.0 vCPU-minutes.", "A calculation may also rest on runs that weren't added for it."]}}